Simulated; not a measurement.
{"formula": "Sr3GeO", "space_group": "Imma", "property": "phonon spectrum", "method": {"name": "harmonic phonons by finite displacements in r²SCAN+rVV10", "program": "Our DFT code for the forces and phonopy 4.13 for the dynamical matrices, with our own scripts for the force constants, their interpolation and the sums", "known_error": "In our tests of r²SCAN, 11 of 136 crystals with a measured structure had an imaginary mode, and in 7 crystals whose lowest mode was at 20i to 73i cm⁻¹, VASP's lay within 9 cm⁻¹ of it. Those tests had phonopy's usual interpolation, and not this one, which hasn't been tested against measurement. It's least sure for the softest sound waves, which it can make too stiff or too soft, above all in layers, chains or molecules."}, "notes": ["The force constants are from frozen waves at 5 distinct wavevectors, on a superlattice that is at least 14 Å across.", "The LO–TO splitting is from Born charges and ε∞ found by perturbation theory in our DFT code with r²SCAN.", "The optical frequencies at Γ are without the shift of the longitudinal modes.", "The zone's boundary is listed only where a wave doubles the cell.", "A negative frequency is an imaginary one.", "Wavevectors q are in the reciprocal axes of the conventional cell. After ≡ comes the shortest equivalent one.", "The remaining notes are on the crystal's structure and ground state.", "A measured crystal that otherwise matches it is reported with a distortion to a lower symmetry, which the calculated one lacks."], "caution": "Some of these results are doubtful; see the notes after them.", "structure": {"cell": {"a": 7.086, "b": 10.046, "c": 7.129}, "sites": [["Sr", "4e", 0, 0.25, 0.061], ["Sr", "8g", 0.25, 0.5316, 0.25], ["Ge", "4e", 0, 0.25, 0.5044], ["O", "4a", 0, 0, 0]], "relaxed_in": "r²SCAN+rVV10", "starting_structure": "a guess, made by putting other elements into another crystal's structure, and relaxing or resizing it with learned potentials"}, "values": {"has_imaginary_modes": true, "most_imaginary_frequency_cm-1": -24, "most_imaginary_at": "q = (0, 0, 1) ≡ (0, 1, 0)", "highest_frequency_cm-1": 379, "optical_frequencies_at_gamma_cm-1": [12, 25, 60, 70, 85, 94, 97, 102, 108, 109, 116, 117, 123, 125, 142, 142, 155, 165, 168, 175, 229, 269, 281, 281, 341, 352, 357], "highest_longitudinal_frequency_at_gamma_cm-1": 360, "frequencies_at_zone_boundary_cm-1": {"q = (0, 0, 1) ≡ (0, 1, 0)": [-24, 46, 63, 84, 85, 85, 87, 92, 96, 99, 104, 108, 114, 120, 121, 127, 133, 138, 149, 153, 158, 161, 174, 211, 272, 284, 284, 344, 347, 371], "q = (1/2, 0, 1/2)": [35, 53, 55, 76, 78, 82, 89, 91, 96, 100, 105, 112, 115, 118, 120, 126, 137, 139, 139, 156, 160, 162, 179, 206, 273, 283, 285, 333, 347, 379], "q = (0, 1/2, 1/2)": [37, 44, 54, 55, 58, 59, 96, 99, 100, 103, 104, 108, 108, 117, 122, 136, 139, 141, 148, 150, 151, 155, 197, 198, 307, 311, 317, 317, 330, 336], "q = (1/2, 1/2, 0)": [40, 40, 55, 55, 73, 73, 100, 100, 102, 102, 108, 108, 116, 116, 132, 132, 138, 138, 143, 143, 153, 153, 195, 195, 308, 308, 320, 320, 332, 332]}, "dispersion_cm-1": {"(ζ, 0, 0)": {"ζ = 0": [0, 0, 0, 12, 25, 60, 72, 85, 94, 102, 108, 109, 116, 117, 123, 125, 131, 142, 142, 155, 166, 168, 175, 229, 269, 281, 320, 341, 352, 357], "ζ = 1/2*": [45, 46, 58, 62, 67, 80, 80, 84, 105, 107, 108, 109, 113, 121, 126, 134, 139, 140, 145, 145, 155, 156, 185, 203, 273, 318, 322, 323, 339, 342], "ζ = 1": [-24, 46, 63, 84, 85, 85, 87, 92, 96, 99, 104, 108, 114, 120, 121, 127, 133, 138, 149, 153, 158, 161, 174, 211, 272, 284, 284, 344, 347, 371]}, "(0, ζ, 0)": {"ζ = 0": [0, 0, 0, 12, 25, 60, 70, 85, 94, 97, 108, 109, 116, 117, 123, 125, 132, 142, 142, 155, 165, 169, 175, 229, 281, 281, 307, 341, 352, 360], "ζ = 1/2*": [-18, 37, 44, 50, 64, 75, 78, 85, 87, 99, 112, 115, 118, 120, 125, 128, 133, 141, 144, 150, 160, 168, 172, 219, 283, 283, 308, 333, 348, 359], "ζ = 1": [-24, 46, 63, 84, 85, 85, 87, 92, 96, 99, 104, 108, 114, 120, 121, 127, 133, 138, 149, 153, 158, 161, 174, 211, 272, 284, 284, 344, 347, 371]}, "(0, 0, ζ)": {"ζ = 0": [0, 0, 0, 12, 25, 60, 70, 85, 97, 98, 102, 108, 109, 116, 117, 123, 142, 142, 146, 155, 165, 168, 179, 229, 269, 281, 316, 344, 352, 357], "ζ = 1/2*": [39, 52, 53, 54, 55, 73, 84, 88, 89, 103, 106, 110, 114, 119, 125, 135, 136, 140, 146, 150, 158, 158, 189, 204, 272, 315, 319, 324, 338, 345], "ζ = 1": [-24, 46, 63, 84, 85, 85, 87, 92, 96, 99, 104, 108, 114, 120, 121, 127, 133, 138, 149, 153, 158, 161, 174, 211, 272, 284, 284, 344, 347, 371]}}, "density_of_states": {"bin_width_cm-1": 20, "percent_of_modes": [0, 3, 8, 9, 10, 15, 12, 13, 3, 3, 2, 0, 0, 1, 5, 3, 5, 5, 1], "percent_imaginary": 0.2}, "mean_frequency_cm-1": null, "zero_point_energy_meV_per_atom": null, "vibrational_entropy_J_per_K_mol_atoms": null, "isochoric_heat_capacity_J_per_K_mol_atoms": null}, "ground_state": {"method": "r²SCAN+rVV10", "program": "our DFT code", "energy_above_hull_meV_per_atom": 0, "magnetic_order": "none"}, "notes_on_the_results": {"notes": ["For the interpolation, each force constant, apart from the dipoles' part, which is summed by Ewald's method, is shared among its pair's periodic images, with weights that fall as the seventh power of their distance, and the shares are then adjusted to meet Born and Huang's conditions of rotational invariance and zero stress. That leaves the modes at the superlattice's own wavevectors as they were calculated.", "There are imaginary modes at 1 of the 5 wavevectors that were calculated. The lowest calculated mode is 24i cm⁻¹ at the zone-boundary point q = (0, 0, 1) ≡ (0, 1, 0). It has 90% of its kinetic energy on Sr. Sr moves furthest. So the crystal would probably distort at 0 K, unless zero-point motion prevents it. Heat can make such a structure stable, which harmonic phonons can't show.", "The sums over the modes don't count as values, since they need every mode to be real. With every imaginary mode, which is 0.2% of all, taken as a real one of the same size, the sums over the zone give a mean frequency of 153 cm⁻¹, a zero-point energy of 28.5 meV per atom, and at 298 K an entropy of 37.7 and a heat capacity of 23.5 J/(K·mol of atoms). The lowest gap in the spectrum runs from 229 to 269 cm⁻¹.", "The dispersion's lines are in the reciprocal axes of the conventional cell, and run from Γ up to the wave that doubles the primitive cell. A point with * is interpolated, which is least sure for the lowest branches, and can make a real mode imaginary, or an imaginary one real. At ζ = 0 the longitudinal modes have their shift for that direction.", "The remaining notes are on the crystal's structure and ground state.", "In r²SCAN+rVV10, a gap as narrow as this crystal's is often half the real one, or less."]}, "run_times": {"this_property": ["Our DFT code, r²SCAN+rVV10 single point (10 atoms, 6×6×6 k-mesh): 20 s on 4 vCPUs (AMD EPYC).", "Our DFT code, r²SCAN+rVV10 single point, 45 runs: from 15 s (10 atoms, 6×6×6 k-mesh) to 70 s (20 atoms, 108 k-points) on 16 vCPUs (AMD EPYC), summing to 34 min.", "Our DFT code, r²SCAN DFPT permittivity and Born charges with their ground state (10 atoms, 144 k-points, 8×8×8 k-mesh for the density and further k-points of its own for the field's response): 2.0 min on 16 vCPUs (AMD EPYC).", "phonopy, phonon spectrum and thermal properties from given force constants (10 atoms): 2 s on 4 vCPUs (Intel Xeon).", "phonopy, phonon spectrum and thermal properties from given force constants (10 atoms): 12 s on 1 vCPU (Intel Xeon).", "phonopy, phonon density of states from given force constants (10 atoms): 4 s on 1 vCPU (Intel Xeon).", "phonopy, phonon dispersion from given force constants (10 atoms): 1 s on 1 vCPU (Intel Xeon).", "Together these used 9.6 vCPU-hours."]}}